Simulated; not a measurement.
{"material": "I4/mmm Pt₂Si(112) on Fm-3m SrO(100)", "family": "metals on semiconductors and insulators", "design": {"substrate": "SrO", "film": "Pt2Si", "fit": 1}, "method": "One abrupt interface between two stoichiometric slabs in vacuum, at 0 K, with the film strained to the substrate. Indices are on the axes of each space group's standard setting. Each crystal was relaxed beforehand in r²SCAN+rVV10 in VASP. The learned potential PET-MAD ranked its faces and endings, and with D3 chose the arrangement, and but for magnetic metals and some other magnets set the film's thinning and inner displacements and each slab's far face, which DFT holds as they are. r²SCAN+rVV10 in our DFT code (PAW, 480 eV, dipole correction) relaxed up to 6 Å on each side of the interface, and the same atoms of each slab alone, for up to three pairs of endings. The values are those of the pair with the highest work of separation less the cost of its two cuts, which is the potential's less what the bare slabs gain in DFT. Band edges are those of the unstrained bulk crystals in HSE06, plus any spin–orbit shift from r²SCAN in VASP, lined up by the atoms' potentials in each slab's middle, and followed to the interface along any field there.", "check_against_measurements": {"summary": "The barriers were compared with published measurements on 249 pairs, whatever face was measured and with a pair's two barriers related by its measured gap, and were 0.45 eV off for electrons and 0.53 for holes (root mean square), with the largest misses on wide gaps. Their differences between two substrates under one metal beat predicting none, though for electrons only narrowly without the gaps of over 5 eV, but those between two metals on one substrate didn't: they were 0.44 eV off against 0.38, though 70% of those measured at 0.2 eV or more had the right sign. The works were compared with those of 62 pairs, mostly from liquid drops on ceramics or glass and then raised by 28% (the median by which the solid metals' calculated surface energies exceed their liquids' measured surface tensions), and were 0.76 J/m² too high on average, most of all on nitrides, SiC and diamond, and their differences were worse than predicting none (1.04 against 0.54 J/m²). The dipole is unchecked. Where two metals' barriers were calculated to differ by 0.65 eV or more, the measured difference was typically a third of that, so a ranking of metals is the calculation's, and may not hold in real contacts. The 25 electron barriers that were calculated at 0.6 eV or less, with 1.5 eV or more for holes, were 0.5 eV too low on average. About a fifth of the library was added after this comparison: most of its magnets, ordered alloys and semimetals, every crystal of over 24 atoms, and those with Pr, Nd or a noble gas. Eleven electron barriers with those metals, seven of them Cr's, were then 0.77 eV off, or 0.43 without Cr on BN, which was 2.2 eV too low. Three more were stopped unfinished.", "properties": {"electron barrier": {"bar": "missed, with an error in a change of substrate of 0.63 eV, against a bar of 0.40 and 1.31 for predicting no change", "least_change_taken_as_resolved": "0.65 eV"}, "hole barrier": {"bar": "missed, with an error in a change of substrate of 0.80 eV, against a bar of 0.40 and 1.71 for predicting no change", "least_change_taken_as_resolved": "0.8 eV"}}, "failed": {"a barrier's change between two metals on one substrate": "an error of 0.44 eV, against a bar of 0.40 and 0.38 for predicting no change", "work of separation": "an error in a change of 1.04 J/m², against a bar of 0.45 and 0.54 for predicting no change"}}, "known_limit": "Against measurements of liquid metals on crystals with a gap, this method's works of separation did worse than predicting no change. They are those of ideal, clean faces, and can be many times the measured ones, above all on diamond, SiC and nitrides. Our DFT code often warns that a k-mesh, which is shifted off Γ, lacks the crystal's symmetry. For 107 bulk crystals with that warning, the HSE06 gaps were within 0.1 eV of VASP's. Its effect on the slabs is untested.", "warnings": ["Nothing tests how far the two crystals would react in time, or whether this interface could be grown. Other faces, endings or oxygen contents can give very different values."], "substrate": {"formula": "SrO", "space_group": "Fm-3m", "lattice_lengths_A": [5.149, 5.149, 5.149], "face": "(100)", "cells_in_the_ending": 1, "outer_planes_before_relaxing": "SrO, SrO at 2.6 Å", "on_the_relaxed_bare_face": "each element's outermost atom lies at a depth of 0.0 Å for Sr and 0.1 Å for O", "hse06_gap_eV": 4.77, "r2scan_rvv10_gap_without_spin_orbit_coupling_eV": 3.75, "spin_orbit_coupling_included": true, "bare_ionisation_energy_eV": 4.81, "bare_electron_affinity_eV": 0.04}, "film": {"formula": "Pt2Si", "space_group": "I4/mmm", "lattice_lengths_A": [3.938, 3.938, 5.954], "face": "(112)", "cells_in_the_ending": 1, "outer_planes_before_relaxing": "Pt₂Si, Pt₂Si at 2.0 Å", "on_the_relaxed_bare_face": "each element's outermost atom lies at a depth of 0.0 Å for Si and 0.1 Å for Pt", "note": "The lattice lengths are the unstrained crystal's, and the bare levels the strained film's.", "bare_work_function_eV": 5.3}, "fit": "6 cells of Pt₂Si(112) on 10 of SrO(100), with [11-1] along [01-3], in 132.6 Å² and 248 atoms; the film is strained by −0.1% and −2.5% in the plane and +1.2% along its normal", "values": {"electron_barrier_eV": 3.22, "hole_barrier_eV": 1.55, "work_of_separation_J_per_m2": 0.94, "shortest_distance_across_A": 1.66, "interface_dipole_eV": 2.05}, "standard_errors": {}, "definitions": {"electron_barrier_eV": "The substrate's conduction edge less the Fermi level.", "hole_barrier_eV": "The Fermi level less the substrate's valence edge.", "work_of_separation_J_per_m2": "The energy to part the interface into two relaxed slabs, with the film still strained.", "shortest_distance_across_A": "The shortest distance between an atom of the substrate and one of the film.", "interface_dipole_eV": "How far joining raises the film's levels against the substrate's, from where a common vacuum level puts them."}, "search": ["the learned potential PET-MAD, with D3's dispersion, relaxed 32 placings, and has a work of separation of 1.10 J/m² for this one", "SrO ends, before relaxing and in one cell of its face, in SrO, SrO at 2.6 Å", "Pt₂Si ends, before relaxing and in one cell of its face, in Pt₂Si, Pt₂Si at 2.0 Å"], "other_endings": [], "bonding": "shortest distance across 1.66 Å (Si–O, the film's atom first); contacts within 1.17 times their covalent radii and 0.7 Å of both atoms' shortest: Si–O 0.8 per nm² at 1.66 Å, Pt–Sr 15.1 per nm² at 3.23–3.82 Å, Si–Sr 4.5 per nm² at 3.27–3.57 Å", "structure": {"cell_A": [[3.641, 7.282, 0.0], [-14.563, 7.282, 0.0], [0.0, 0.0, 43.2]], "symbols": "Sr O Sr O Sr O Sr O Sr O Sr O Sr O Sr O Sr O Sr O Sr O Sr O Sr O Sr O Sr O Sr O Sr O Sr O Sr O Sr O Sr O Sr O Sr O Sr O Sr O Sr O Sr O Sr O Sr O Sr O Sr O Sr O Sr O Sr O Sr O Sr O Sr O Sr O Sr O Sr O Sr O Sr O Sr O Sr O Sr O Sr O Sr O Sr O Sr O Sr O Sr O Sr O Sr O Sr O Sr O Sr O Sr O Sr O Sr O Sr O Sr O Sr O Sr O Sr O Sr O Sr O Sr O Sr O Sr O Sr O Pt Pt Si Pt Pt Si Pt Pt Si Pt Pt Si Pt Pt Si Pt Pt Si Pt Pt Si Pt Pt Si Pt Pt Si Pt Pt Si Pt Pt Si Pt Pt Si Pt Pt Si Pt Pt Si Pt Pt Si Pt Pt Si Pt Pt Si Pt Pt Si Pt Pt Si Pt Pt Si Pt Pt Si Pt Pt Si Pt Pt Si Pt Pt Si Pt Pt Si Pt Pt Si Pt Pt Si Pt Pt Si Pt Pt Si Pt Pt Si Pt Pt Si Pt Pt Si Pt Pt Si Pt Pt Si Pt Pt Si Pt Pt Si", "substrate_atoms": 140, "positions_from_the_learned_potential_A": [[-10.92, 7.28, 7.25], [-9.1, 9.1, 7.32], [-9.1, 9.1, 9.8], [-10.92, 7.28, 9.8], [-10.92, 7.28, 12.38], [-9.1, 9.1, 12.38], [-9.1, 9.1, 14.96], [-10.92, 7.28, 14.96], [-10.92, 7.28, 17.53], [-9.1, 9.1, 17.53], [-9.11, 9.12, 20.11], [-10.91, 7.28, 20.07], [-10.98, 7.29, 22.65], [-9.09, 9.11, 22.54], [-10.92, 10.92, 7.25], [-9.1, 12.74, 7.32], [-9.1, 12.74, 9.8], [-10.92, 10.92, 9.8], [-10.92, 10.92, 12.38], [-9.1, 12.74, 12.38], [-9.1, 12.74, 14.96], [-10.92, 10.92, 14.96], [-10.92, 10.92, 17.53], [-9.1, 12.74, 17.53], [-9.12, 12.73, 20.11], [-10.91, 10.92, 20.06], [-10.94, 10.91, 22.76], [-9.1, 12.74, 22.53], [-3.64, 10.92, 7.25], [-5.46, 5.46, 7.32], [-5.46, 5.46, 9.8], [-7.28, 3.64, 9.8], [-7.28, 3.64, 12.38], [-5.46, 5.46, 12.38], [-5.46, 5.46, 14.96], [-7.28, 3.64, 14.96], [-7.28, 3.64, 17.53], [-5.46, 5.46, 17.53], [-5.46, 5.46, 20.1], [-7.25, 3.67, 20.13], [-3.74, 10.86, 22.73], [-5.44, 5.5, 23.22], [-7.28, 7.28, 7.25], [-5.46, 9.1, 7.32], [-5.46, 9.1, 9.8], [-7.28, 7.28, 9.8], [-7.28, 7.28, 12.38], [-5.46, 9.1, 12.38], [-5.46, 9.1, 14.96], [-7.28, 7.28, 14.96], [-7.28, 7.28, 17.53], [-5.46, 9.1, 17.53], [-5.48, 9.09, 20.13], [-7.24, 7.25, 20.11], [-7.42, 7.38, 22.88], [-5.45, 9.06, 22.56], [-7.28, 10.92, 7.25], [-9.1, 5.46, 7.32], [-9.1, 5.46, 9.8], [-7.28, 10.92, 9.8], [-7.28, 10.92, 12.38], [-9.1, 5.46, 12.38], [-9.1, 5.46, 14.96], [-7.28, 10.92, 14.96], [-7.28, 10.92, 17.53], [-9.1, 5.46, 17.53], [-9.1, 5.47, 20.13], [-7.26, 10.92, 20.08], [-7.29, 10.95, 22.74], [-9.1, 5.47, 22.57], [-3.64, 3.64, 7.25], [-1.82, 5.46, 7.32], [-1.82, 5.46, 9.8], [-3.64, 3.64, 9.8], [-3.64, 3.64, 12.38], [-1.82, 5.46, 12.38], [-1.82, 5.46, 14.96], [-3.64, 3.64, 14.96], [-3.64, 3.64, 17.53], [-1.82, 5.46, 17.53], [-1.82, 5.45, 20.13], [-3.67, 3.68, 20.11], [-3.5, 3.55, 22.87], [-1.81, 5.46, 22.56], [-3.64, 7.28, 7.25], [-1.82, 9.1, 7.32], [-1.82, 9.1, 9.8], [-3.64, 7.28, 9.8], [-3.64, 7.28, 12.38], [-1.82, 9.1, 12.38], [-1.82, 9.1, 14.96], [-3.64, 7.28, 14.96], [-3.64, 7.28, 17.53], [-1.82, 9.1, 17.53], [-1.79, 9.12, 20.12], [-3.67, 7.26, 20.12], [-3.53, 7.36, 22.72], [-1.81, 9.16, 22.55], [3.64, 7.28, 7.25], [-12.74, 9.1, 7.32], [-12.74, 9.1, 9.8], [-0.0, 0.0, 9.8], [0.0, 0.0, 12.38], [-12.74, 9.1, 12.38], [-12.74, 9.1, 14.96], [0.0, 0.0, 14.96], [0.0, 0.0, 17.53], [-12.74, 9.1, 17.53], [-12.74, 9.1, 20.09], [3.63, 7.28, 20.06], [-10.9, 14.55, 22.78], [-12.74, 9.1, 22.48], [-0.0, 3.64, 7.25], [1.82, 5.46, 7.32], [1.82, 5.46, 9.8], [-0.0, 3.64, 9.8], [-0.0, 3.64, 12.38], [1.82, 5.46, 12.38], [1.82, 5.46, 14.96], [-0.0, 3.64, 14.96], [-0.0, 3.64, 17.53], [1.82, 5.46, 17.53], [1.84, 5.47, 20.11], [-0.01, 3.65, 20.07], [0.06, 3.63, 22.66], [1.83, 5.46, 22.54], [-0.0, 7.28, 7.25], [-1.82, 1.82, 7.32], [-1.82, 1.82, 9.8], [-0.0, 7.28, 9.8], [-0.0, 7.28, 12.38], [-1.82, 1.82, 12.38], [-1.82, 1.82, 14.96], [-0.0, 7.28, 14.96], [-0.0, 7.28, 17.53], [-1.82, 1.82, 17.53], [-1.81, 1.8, 20.12], [-0.01, 7.29, 20.08], [0.01, 7.27, 22.75], [-1.83, 1.81, 22.54], [-8.96, 7.55, 35.84], [-6.56, 6.35, 35.85], [-6.85, 8.77, 35.95], [-5.66, 8.13, 33.86], [-8.09, 9.35, 33.86], [-10.21, 8.13, 33.91], [-9.03, 7.46, 31.83], [-6.6, 6.25, 31.83], [-6.91, 8.67, 31.84], [-5.72, 8.02, 29.79], [-8.13, 9.24, 29.79], [-10.25, 8.03, 29.81], [-9.06, 7.39, 27.79], [-6.63, 6.18, 27.76], [-6.94, 8.6, 27.66], [-5.77, 7.9, 25.7], [-8.18, 9.19, 25.71], [-10.3, 7.97, 25.79], [-4.11, 5.13, 35.84], [-1.71, 3.92, 35.85], [-2.0, 6.35, 35.95], [-0.81, 5.71, 33.86], [-3.24, 6.92, 33.86], [-5.36, 5.7, 33.91], [-4.18, 5.03, 31.83], [-1.75, 3.82, 31.83], [-2.05, 6.25, 31.84], [-0.87, 5.59, 29.8], [-3.3, 6.79, 29.79], [-5.42, 5.59, 29.77], [-4.24, 4.93, 27.77], [-1.8, 3.73, 27.8], [-2.09, 6.14, 27.71], [-0.9, 5.54, 25.7], [-3.43, 6.71, 25.82], [-5.43, 5.51, 24.89], [0.75, 2.7, 35.84], [-11.42, 8.78, 35.85], [-11.71, 11.2, 35.95], [-10.51, 10.56, 33.86], [1.62, 4.49, 33.86], [-0.51, 3.28, 33.91], [0.67, 2.61, 31.83], [-11.46, 8.67, 31.83], [-11.76, 11.1, 31.84], [-10.57, 10.46, 29.81], [1.56, 4.38, 29.82], [-0.57, 3.17, 29.81], [0.65, 2.53, 27.83], [-11.5, 8.61, 27.83], [-11.83, 11.05, 27.74], [-10.55, 10.39, 25.86], [1.53, 4.34, 25.74], [-0.58, 3.13, 25.8], [-7.14, 11.2, 35.84], [-4.74, 9.99, 35.85], [-8.68, 5.13, 35.95], [-7.48, 4.49, 33.86], [-9.91, 5.71, 33.86], [-8.39, 11.77, 33.91], [-7.21, 11.1, 31.83], [-4.78, 9.89, 31.83], [-8.73, 5.03, 31.84], [-7.54, 4.39, 29.78], [-9.96, 5.6, 29.8], [-8.43, 11.66, 29.8], [-7.24, 11.03, 27.77], [-4.84, 9.82, 27.78], [-8.77, 4.99, 27.7], [-7.45, 4.37, 25.82], [-9.97, 5.54, 25.69], [-8.48, 11.65, 25.75], [-2.29, 8.77, 35.84], [0.11, 7.56, 35.85], [-3.82, 2.71, 35.95], [-2.63, 2.07, 33.86], [-5.06, 3.28, 33.86], [-3.54, 9.34, 33.91], [-2.36, 8.68, 31.83], [0.07, 7.46, 31.83], [-3.87, 2.6, 31.84], [-2.7, 1.95, 29.79], [-5.11, 3.16, 29.79], [-3.6, 9.23, 29.79], [-2.39, 8.58, 27.78], [0.02, 7.37, 27.78], [-3.91, 2.52, 27.68], [-2.7, 1.9, 25.72], [-5.13, 3.17, 25.73], [-3.62, 9.18, 25.78], [2.57, 6.34, 35.84], [-9.6, 12.42, 35.85], [-13.53, 7.56, 35.95], [-12.33, 6.92, 33.86], [-0.2, 0.85, 33.86], [1.32, 6.92, 33.91], [2.49, 6.25, 31.83], [-9.64, 12.31, 31.83], [-13.58, 7.46, 31.84], [-12.39, 6.81, 29.82], [-0.26, 0.74, 29.81], [1.25, 6.81, 29.8], [2.46, 6.17, 27.82], [-9.68, 12.25, 27.82], [-13.59, 7.38, 27.74], [-12.4, 6.76, 25.76], [-0.31, 0.71, 25.85], [1.25, 6.74, 25.77]], "relaxed_positions_A": [[-10.92, 7.28, 7.25], [-9.1, 9.1, 7.32], [-9.1, 9.1, 9.8], [-10.92, 7.28, 9.8], [-10.92, 7.28, 12.38], [-9.1, 9.1, 12.38], [-9.1, 9.1, 14.96], [-10.92, 7.28, 14.96], [-10.92, 7.28, 17.53], [-9.1, 9.1, 17.53], [-9.11, 9.12, 20.09], [-10.91, 7.27, 20.08], [-10.99, 7.29, 22.62], [-9.1, 9.1, 22.52], [-10.92, 10.92, 7.25], [-9.1, 12.74, 7.32], [-9.1, 12.74, 9.8], [-10.92, 10.92, 9.8], [-10.92, 10.92, 12.38], [-9.1, 12.74, 12.38], [-9.1, 12.74, 14.96], [-10.92, 10.92, 14.96], [-10.92, 10.92, 17.53], [-9.1, 12.74, 17.53], [-9.12, 12.74, 20.09], [-10.92, 10.92, 20.09], [-10.94, 10.92, 22.72], [-9.1, 12.72, 22.53], [-3.64, 10.92, 7.25], [-5.46, 5.46, 7.32], [-5.46, 5.46, 9.8], [-7.28, 3.64, 9.8], [-7.28, 3.64, 12.38], [-5.46, 5.46, 12.38], [-5.46, 5.46, 14.96], [-7.28, 3.64, 14.96], [-7.28, 3.64, 17.53], [-5.46, 5.46, 17.53], [-5.46, 5.47, 20.07], [-7.25, 3.68, 20.15], [-3.74, 10.87, 22.7], [-5.44, 5.51, 23.25], [-7.28, 7.28, 7.25], [-5.46, 9.1, 7.32], [-5.46, 9.1, 9.8], [-7.28, 7.28, 9.8], [-7.28, 7.28, 12.38], [-5.46, 9.1, 12.38], [-5.46, 9.1, 14.96], [-7.28, 7.28, 14.96], [-7.28, 7.28, 17.53], [-5.46, 9.1, 17.53], [-5.48, 9.09, 20.11], [-7.24, 7.25, 20.16], [-7.42, 7.38, 22.81], [-5.45, 9.07, 22.56], [-7.28, 10.92, 7.25], [-9.1, 5.46, 7.32], [-9.1, 5.46, 9.8], [-7.28, 10.92, 9.8], [-7.28, 10.92, 12.38], [-9.1, 5.46, 12.38], [-9.1, 5.46, 14.96], [-7.28, 10.92, 14.96], [-7.28, 10.92, 17.53], [-9.1, 5.46, 17.53], [-9.11, 5.47, 20.11], [-7.26, 10.91, 20.11], [-7.29, 10.93, 22.68], [-9.1, 5.46, 22.58], [-3.64, 3.64, 7.25], [-1.82, 5.46, 7.32], [-1.82, 5.46, 9.8], [-3.64, 3.64, 9.8], [-3.64, 3.64, 12.38], [-1.82, 5.46, 12.38], [-1.82, 5.46, 14.96], [-3.64, 3.64, 14.96], [-3.64, 3.64, 17.53], [-1.82, 5.46, 17.53], [-1.81, 5.45, 20.11], [-3.68, 3.69, 20.16], [-3.51, 3.56, 22.8], [-1.82, 5.47, 22.57], [-3.64, 7.28, 7.25], [-1.82, 9.1, 7.32], [-1.82, 9.1, 9.8], [-3.64, 7.28, 9.8], [-3.64, 7.28, 12.38], [-1.82, 9.1, 12.38], [-1.82, 9.1, 14.96], [-3.64, 7.28, 14.96], [-3.64, 7.28, 17.53], [-1.82, 9.1, 17.53], [-1.8, 9.12, 20.11], [-3.67, 7.26, 20.14], [-3.53, 7.36, 22.69], [-1.83, 9.16, 22.54], [3.64, 7.28, 7.25], [-12.74, 9.1, 7.32], [-12.74, 9.1, 9.8], [-0.0, 0.0, 9.8], [0.0, 0.0, 12.38], [-12.74, 9.1, 12.38], [-12.74, 9.1, 14.96], [0.0, 0.0, 14.96], [0.0, 0.0, 17.53], [-12.74, 9.1, 17.53], [-12.74, 9.1, 20.07], [3.64, 7.28, 20.09], [-10.9, 14.56, 22.72], [-12.74, 9.1, 22.48], [-0.0, 3.64, 7.25], [1.82, 5.46, 7.32], [1.82, 5.46, 9.8], [-0.0, 3.64, 9.8], [0.0, 3.64, 12.38], [1.82, 5.46, 12.38], [1.82, 5.46, 14.96], [0.0, 3.64, 14.96], [0.0, 3.64, 17.53], [1.82, 5.46, 17.53], [1.84, 5.47, 20.09], [-0.01, 3.65, 20.09], [0.07, 3.64, 22.62], [1.82, 5.48, 22.53], [-0.0, 7.28, 7.25], [-1.82, 1.82, 7.32], [-1.82, 1.82, 9.8], [-0.0, 7.28, 9.8], [0.0, 7.28, 12.38], [-1.82, 1.82, 12.38], [-1.82, 1.82, 14.96], [0.0, 7.28, 14.96], [0.0, 7.28, 17.53], [-1.82, 1.82, 17.53], [-1.81, 1.81, 20.09], [-0.01, 7.29, 20.11], [0.02, 7.28, 22.68], [-1.83, 1.83, 22.52], [-8.98, 7.52, 35.84], [-6.58, 6.31, 35.85], [-6.87, 8.73, 35.95], [-5.68, 8.09, 33.86], [-8.11, 9.31, 33.85], [-10.23, 8.09, 33.9], [-9.05, 7.42, 31.83], [-6.62, 6.21, 31.83], [-6.93, 8.63, 31.84], [-5.73, 8.01, 29.79], [-8.14, 9.22, 29.79], [-10.26, 8.01, 29.79], [-9.06, 7.39, 27.77], [-6.62, 6.19, 27.78], [-6.94, 8.59, 27.7], [-5.76, 7.92, 25.72], [-8.19, 9.22, 25.76], [-10.3, 7.99, 25.77], [-4.13, 5.09, 35.84], [-1.73, 3.88, 35.85], [-2.02, 6.31, 35.95], [-0.82, 5.67, 33.86], [-3.25, 6.88, 33.85], [-5.38, 5.66, 33.9], [-4.2, 5.0, 31.83], [-1.77, 3.78, 31.83], [-2.07, 6.21, 31.84], [-0.88, 5.58, 29.8], [-3.3, 6.78, 29.8], [-5.42, 5.58, 29.77], [-4.24, 4.92, 27.79], [-1.8, 3.73, 27.78], [-2.1, 6.13, 27.73], [-0.91, 5.53, 25.72], [-3.45, 6.72, 25.85], [-5.43, 5.52, 24.91], [0.73, 2.66, 35.84], [-11.44, 8.74, 35.85], [-11.73, 11.16, 35.95], [-10.53, 10.52, 33.86], [1.6, 4.46, 33.85], [-0.52, 3.24, 33.9], [0.66, 2.57, 31.83], [-11.48, 8.63, 31.83], [-11.78, 11.06, 31.84], [-10.58, 10.44, 29.82], [1.55, 4.37, 29.83], [-0.58, 3.15, 29.8], [0.65, 2.52, 27.83], [-11.51, 8.6, 27.83], [-11.82, 11.04, 27.77], [-10.55, 10.4, 25.88], [1.51, 4.34, 25.79], [-0.58, 3.11, 25.78], [-7.16, 11.16, 35.84], [-4.76, 9.95, 35.85], [-8.69, 5.09, 35.95], [-7.5, 4.45, 33.86], [-9.93, 5.67, 33.85], [-8.41, 11.73, 33.9], [-7.23, 11.06, 31.83], [-4.8, 9.85, 31.83], [-8.75, 4.99, 31.84], [-7.55, 4.37, 29.79], [-9.96, 5.58, 29.8], [-8.44, 11.64, 29.78], [-7.23, 11.04, 27.75], [-4.83, 9.81, 27.77], [-8.76, 4.99, 27.72], [-7.43, 4.37, 25.85], [-9.97, 5.56, 25.71], [-8.49, 11.66, 25.72], [-2.31, 8.73, 35.84], [0.09, 7.52, 35.85], [-3.84, 2.67, 35.95], [-2.64, 2.03, 33.86], [-5.07, 3.24, 33.85], [-3.56, 9.3, 33.9], [-2.38, 8.64, 31.83], [0.05, 7.42, 31.83], [-3.89, 2.57, 31.84], [-2.71, 1.93, 29.79], [-5.12, 3.14, 29.8], [-3.6, 9.22, 29.78], [-2.39, 8.58, 27.78], [0.01, 7.36, 27.76], [-3.92, 2.52, 27.71], [-2.69, 1.88, 25.76], [-5.12, 3.17, 25.75], [-3.61, 9.18, 25.75], [2.55, 6.3, 35.84], [-9.62, 12.38, 35.85], [-13.55, 7.52, 35.95], [-12.35, 6.88, 33.86], [-0.22, 0.81, 33.85], [1.3, 6.88, 33.9], [2.48, 6.21, 31.83], [-9.66, 12.27, 31.83], [-13.6, 7.42, 31.84], [-12.39, 6.79, 29.83], [-0.27, 0.72, 29.82], [1.24, 6.8, 29.79], [2.46, 6.15, 27.82], [-9.68, 12.25, 27.81], [-13.6, 7.37, 27.78], [-12.38, 6.76, 25.8], [-0.31, 0.71, 25.87], [1.25, 6.72, 25.74]], "largest_force_eV_per_A": 0.067}, "run_times": ["structure search with the learned potential PET-MAD and D3 (248 atoms): 330 s on 16 vCPUs (AMD EPYC).", "r²SCAN+rVV10 potentials and edges of a bulk crystal in our DFT code (2 atoms): 6 s on 16 vCPUs (Intel Xeon).", "HSE06 band edges of a bulk crystal in our DFT code (2 atoms): 6 s on 16 vCPUs (Intel Xeon).", "r²SCAN+rVV10 relaxation of a slab in our DFT code, 3 runs (108 to 248 atoms): 110 to 2,402 s each on 16 vCPUs (AMD EPYC, Intel Xeon).", "r²SCAN+rVV10 single point of a slab in our DFT code (248 atoms): 393 s on 60 vCPUs (AMD EPYC).", "r²SCAN+rVV10 single point of a slab in our DFT code, 2 runs (108 to 140 atoms): 74 to 76 s each on 16 vCPUs (AMD EPYC)."]}